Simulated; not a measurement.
{"series": "Selective deposition: Ru(EtCp)₂ [bis(ethylcyclopentadienyl)ruthenium] on a layer of SiMe₂(nOct)(NMe₂) [(dimethylamino)dimethyl(octyl)silane] on each surface", "what_changes": "the surface", "about": "These values are gathered from the members' own records, and the series may have further members that aren't given here. A pair of members is compared in the methods that have both. The methods disagree on it if two put it in opposite orders, each by more than any stated margin, and it's otherwise too close to tell if one is within that margin. Signs are counted likewise. A percentage is null where the mean size is within the margin. Agreement between methods doesn't show that they're right.", "quantities": [{"quantity": "the whole precursor's adsorption energy on the full layer, in eV", "methods_and_checks": ["Plane-wave PAW DFT on slabs in the DFT code. Learned potentials proposed the structures, r²SCAN+rVV10 converged them, and any other method is a single point on those. Energies have no zero-point terms. Each member has the fastest of its searched reactions, by transition-state theory at 250 °C and 10 Pa, so the sort can change along the series. A product can fall back until its by-product leaves, or until a further step uses it up, which is assumed to take a second. An H atom that splits off an arriving molecule on a metal is assumed not to return. The layer is one packing in a small periodic cell, on an ideal slab, and a missing molecule repeats in every cell. A real layer has a range of gaps, and boundaries and dirt, and can spread aside to make room. A co-reactant can also change it, as by hydrolysing a silane's remaining ligands. So these numbers don't say whether a real film grows. No barrier in a layer has been checked against a measurement. Forty cases on layers were searched again, from another seed and with twice the effort. In r²SCAN+rVV10, 76 bound states moved by 0.06 eV on average (5% of the binding), and three were lower by 0.2 to 0.9 eV. 126 reactions' tops moved by 0.15 eV (13% of their mean distance from the gas's level): 12 were lower by 0.2 to 1.3 eV, and 14 higher by 0.2 to 1.0. So the fastest rate at 250 °C moved over a hundredfold on 17 of 75 faces. Both searches share their potentials and their rules for sites, and can miss the same path. These are calculated steps on ideal slabs, and no forecast of whether or where a film grows, even where the methods agree. A rule that we built on such steps called 22 of 50 published cases of selective deposition rightly (44%), where always saying “no selectivity” gets 25."], "members": [{"member": "bare Cu(111)", "r²SCAN+rVV10": -0.75, "rev-vdW-DF2": -0.68, "optB88-vdW": -0.97}, {"member": "bare Ru(0001)", "r²SCAN+rVV10": -0.81, "rev-vdW-DF2": -0.74, "optB88-vdW": -1.06}, {"member": "bare TiN(100)", "r²SCAN+rVV10": -0.68, "rev-vdW-DF2": -0.54, "optB88-vdW": -0.82}, {"member": "methylated amorphous SiO₂ (a model of SiOCH), with 2.8 Si–CH₃ and 1.4 OH per nm²", "r²SCAN+rVV10": -0.69, "rev-vdW-DF2": -0.62, "optB88-vdW": -0.93, "HSE06-D3(BJ)": -0.74, "ωB97M-V": -0.81}]}, {"quantity": "the energy of the fastest reaction's top on the full layer, from the reactants, in eV", "methods_and_checks": ["Plane-wave PAW DFT on slabs in the DFT code. Learned potentials proposed the structures, r²SCAN+rVV10 converged them, and any other method is a single point on those. Energies have no zero-point terms. Each member has the fastest of its searched reactions, by transition-state theory at 250 °C and 10 Pa, so the sort can change along the series. A product can fall back until its by-product leaves, or until a further step uses it up, which is assumed to take a second. An H atom that splits off an arriving molecule on a metal is assumed not to return. The layer is one packing in a small periodic cell, on an ideal slab, and a missing molecule repeats in every cell. A real layer has a range of gaps, and boundaries and dirt, and can spread aside to make room. A co-reactant can also change it, as by hydrolysing a silane's remaining ligands. So these numbers don't say whether a real film grows. No barrier in a layer has been checked against a measurement. Forty cases on layers were searched again, from another seed and with twice the effort. In r²SCAN+rVV10, 76 bound states moved by 0.06 eV on average (5% of the binding), and three were lower by 0.2 to 0.9 eV. 126 reactions' tops moved by 0.15 eV (13% of their mean distance from the gas's level): 12 were lower by 0.2 to 1.3 eV, and 14 higher by 0.2 to 1.0. So the fastest rate at 250 °C moved over a hundredfold on 17 of 75 faces. Both searches share their potentials and their rules for sites, and can miss the same path. These are calculated steps on ideal slabs, and no forecast of whether or where a film grows, even where the methods agree. A rule that we built on such steps called 22 of 50 published cases of selective deposition rightly (44%), where always saying “no selectivity” gets 25."], "members": [{"member": "bare Cu(111)", "note": "Ru(EtCp)₂ → C₁₄H₁₇Ru* + H*, by C–H scission. Somewhere on its path inhibitors have moved across the face, with no barrier calculated for that.", "r²SCAN+rVV10": 1.04, "rev-vdW-DF2": 1.23, "optB88-vdW": 0.96}, {"member": "bare Ru(0001)", "note": "Ru(EtCp)₂ → C₁₄H₁₇Ru* + H*, by C–H scission.", "r²SCAN+rVV10": 0.17, "rev-vdW-DF2": 0.5, "optB88-vdW": 0.1}, {"member": "bare TiN(100)", "note": "Ru(EtCp)₂ → C₁₄H₁₇Ru* + H*, by C–H scission, on the face's metal atoms.", "r²SCAN+rVV10": 1.12, "rev-vdW-DF2": 1.32, "optB88-vdW": 1.0}, {"member": "methylated amorphous SiO₂ (a model of SiOCH), with 2.8 Si–CH₃ and 1.4 OH per nm²", "note": "O–H* + Ru(EtCp)₂ → O–Ru(EtCp)* + EtCpH.", "r²SCAN+rVV10": 1.7, "rev-vdW-DF2": 1.7, "optB88-vdW": 1.21, "HSE06-D3(BJ)": 1.8, "ωB97M-V": 1.89}]}, {"quantity": "the whole precursor's adsorption energy on the layer with one molecule missing, in eV", "methods_and_checks": ["Plane-wave PAW DFT on slabs in the DFT code. Learned potentials proposed the structures, r²SCAN+rVV10 converged them, and any other method is a single point on those. Energies have no zero-point terms. Each member has the fastest of its searched reactions, by transition-state theory at 250 °C and 10 Pa, so the sort can change along the series. A product can fall back until its by-product leaves, or until a further step uses it up, which is assumed to take a second. An H atom that splits off an arriving molecule on a metal is assumed not to return. The layer is one packing in a small periodic cell, on an ideal slab, and a missing molecule repeats in every cell. A real layer has a range of gaps, and boundaries and dirt, and can spread aside to make room. A co-reactant can also change it, as by hydrolysing a silane's remaining ligands. So these numbers don't say whether a real film grows. No barrier in a layer has been checked against a measurement. Forty cases on layers were searched again, from another seed and with twice the effort. In r²SCAN+rVV10, 76 bound states moved by 0.06 eV on average (5% of the binding), and three were lower by 0.2 to 0.9 eV. 126 reactions' tops moved by 0.15 eV (13% of their mean distance from the gas's level): 12 were lower by 0.2 to 1.3 eV, and 14 higher by 0.2 to 1.0. So the fastest rate at 250 °C moved over a hundredfold on 17 of 75 faces. Both searches share their potentials and their rules for sites, and can miss the same path. These are calculated steps on ideal slabs, and no forecast of whether or where a film grows, even where the methods agree. A rule that we built on such steps called 22 of 50 published cases of selective deposition rightly (44%), where always saying “no selectivity” gets 25."], "members": [{"member": "bare Cu(111)", "r²SCAN+rVV10": -1.37, "rev-vdW-DF2": -1.2, "optB88-vdW": -1.57}, {"member": "bare Ru(0001)", "r²SCAN+rVV10": -1.25, "rev-vdW-DF2": -1.05, "optB88-vdW": -1.28}, {"member": "bare TiN(100)", "r²SCAN+rVV10": -1.28, "rev-vdW-DF2": -1.09, "optB88-vdW": -1.41}]}, {"quantity": "the energy of the fastest reaction's top on the layer with one molecule missing, from the reactants, in eV", "methods_and_checks": ["Plane-wave PAW DFT on slabs in the DFT code. Learned potentials proposed the structures, r²SCAN+rVV10 converged them, and any other method is a single point on those. Energies have no zero-point terms. Each member has the fastest of its searched reactions, by transition-state theory at 250 °C and 10 Pa, so the sort can change along the series. A product can fall back until its by-product leaves, or until a further step uses it up, which is assumed to take a second. An H atom that splits off an arriving molecule on a metal is assumed not to return. The layer is one packing in a small periodic cell, on an ideal slab, and a missing molecule repeats in every cell. A real layer has a range of gaps, and boundaries and dirt, and can spread aside to make room. A co-reactant can also change it, as by hydrolysing a silane's remaining ligands. So these numbers don't say whether a real film grows. No barrier in a layer has been checked against a measurement. Forty cases on layers were searched again, from another seed and with twice the effort. In r²SCAN+rVV10, 76 bound states moved by 0.06 eV on average (5% of the binding), and three were lower by 0.2 to 0.9 eV. 126 reactions' tops moved by 0.15 eV (13% of their mean distance from the gas's level): 12 were lower by 0.2 to 1.3 eV, and 14 higher by 0.2 to 1.0. So the fastest rate at 250 °C moved over a hundredfold on 17 of 75 faces. Both searches share their potentials and their rules for sites, and can miss the same path. These are calculated steps on ideal slabs, and no forecast of whether or where a film grows, even where the methods agree. A rule that we built on such steps called 22 of 50 published cases of selective deposition rightly (44%), where always saying “no selectivity” gets 25."], "members": [{"member": "bare Cu(111)", "note": "Ru(EtCp)₂ → C₁₄H₁₇Ru* + H*, by C–H scission.", "r²SCAN+rVV10": 0.13, "rev-vdW-DF2": 0.44, "optB88-vdW": 0.19}, {"member": "bare Ru(0001)", "note": "Ru(EtCp)₂ → C₁₄H₁₇Ru* + H*, by C–H scission.", "r²SCAN+rVV10": -0.29, "rev-vdW-DF2": -0.02, "optB88-vdW": -0.09}, {"member": "bare TiN(100)", "note": "Ru(EtCp)₂ → C₁₄H₁₇Ru* + H*, by C–H scission, on the face's metal atoms.", "r²SCAN+rVV10": 0.31, "rev-vdW-DF2": 0.52, "optB88-vdW": 0.18}]}]}